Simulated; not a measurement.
{"material": "Fm-3m Li₂O(111) on P6₃/mmc SrCuAs(0001)", "family": "junctions of semiconductors and insulators", "design": {"substrate": "SrCuAs", "film": "Li2O", "fit": 1}, "method": "One abrupt interface between two stoichiometric slabs in vacuum, at 0 K, with the film strained to the substrate. Indices are on the axes of each space group's standard setting. Each crystal was relaxed beforehand in r²SCAN+rVV10 in VASP. The learned potential PET-MAD ranked its faces and endings, and with D3 chose the arrangement, and but for magnetic metals and some other magnets set the film's thinning and inner displacements and each slab's far face, which DFT holds as they are. r²SCAN+rVV10 in our DFT code (PAW, 480 eV, dipole correction) relaxed up to 6 Å on each side of the interface, and the same atoms of each slab alone, for up to three pairs of endings. The values are those of the pair with the highest work of separation less the cost of its two cuts, which is the potential's less what the bare slabs gain in DFT. Band edges are those of the unstrained bulk crystals in HSE06, plus any spin–orbit shift from r²SCAN in VASP, lined up by the atoms' potentials in each slab's middle, and followed to the interface along any field there.", "check_against_measurements": {"summary": "The valence offsets were compared with published measurements on 103 pairs, whatever face was measured, and the conduction offsets on 40, many of them derived from measured gaps. They were 0.91 and 0.93 eV off (root mean square). Half of the valence offsets were within 0.38 eV, but 19 missed by over 1 eV, and the worst by 3.9 eV. Sorted afterwards, those with a face that is said to be made neutral by a partly filled plane, or with a warning of a field, did no better than predicting no change, and those with a gap of over 6 eV were about 1.2 eV off. The work and the dipole are unchecked. About a fifth of the library was added after this comparison: most of its magnets, ordered alloys and semimetals, every crystal of over 24 atoms, and those with Pr, Nd or a noble gas.", "properties": {"valence offset": {"bar": "missed, with a mean error in a change of 0.92 eV, against a bar of 0.35 and 1.76 for predicting no change", "least_change_taken_as_resolved": "0.95 eV"}, "conduction offset": {"bar": "missed, with a mean error in a change of 0.70 eV, against a bar of 0.35 and 1.42 for predicting no change", "least_change_taken_as_resolved": "0.95 eV"}}}, "known_limit": "Our DFT code often warns that a k-mesh, which is shifted off Γ, lacks the crystal's symmetry. For 107 bulk crystals with that warning, the HSE06 gaps were within 0.1 eV of VASP's. Its effect on the slabs is untested.", "warnings": ["Nothing tests how far the two crystals would react in time, or whether this interface could be grown. Other faces, endings or oxygen contents can give very different values."], "caution": "Some of these results are doubtful; see the notes after them.", "substrate": {"formula": "SrCuAs", "space_group": "P6_3/mmc", "lattice_lengths_A": [4.242, 4.242, 8.512], "face": "(0001)", "cells_in_the_ending": 2, "outer_planes_before_relaxing": "Sr, Cu₂As₂ at 2.1 Å", "on_the_relaxed_bare_face": "each element's outermost atom lies at a depth of 0.0 Å for Sr, 1.7 Å for As and 1.7 Å for Cu", "hse06_gap_eV": 0.52, "r2scan_rvv10_gap_without_spin_orbit_coupling_eV": 0.11, "spin_orbit_coupling_included": true, "bare_ionisation_energy_eV": 2.02, "bare_electron_affinity_eV": 1.5}, "film": {"formula": "Li2O", "space_group": "Fm-3m", "lattice_lengths_A": [4.565, 4.565, 4.565], "face": "(111)", "cells_in_the_ending": 1, "outer_planes_before_relaxing": "Li, O at 0.7 Å, Li at 1.3 Å, Li at 2.6 Å", "on_the_relaxed_bare_face": "each element's outermost atom lies at a depth of 0.0 Å for Li and 0.6 Å for O", "note": "The lattice lengths are the unstrained crystal's, and the bare levels the strained film's.", "hse06_gap_eV": 6.67, "r2scan_rvv10_gap_without_spin_orbit_coupling_eV": 5.72, "spin_orbit_coupling_included": false, "bare_ionisation_energy_eV": 4.93, "bare_electron_affinity_eV": -1.74}, "fit": "7 cells of Li₂O(111) on 4 of SrCuAs(0001), with [12-3] along [11-20], in 62.3 Å² and 219 atoms; the film is strained by −0.7% and −0.7% in the plane and +0.4% along its normal", "values": {"valence_offset_eV": -3.99, "conduction_offset_eV": 2.16, "work_of_separation_J_per_m2": 1.01, "shortest_distance_across_A": 2.39, "interface_dipole_eV": -1.08, "alignment": "straddling (type I), with the lower conduction edge in SrCuAs and the higher valence edge in SrCuAs"}, "standard_errors": {}, "definitions": {"valence_offset_eV": "The film's valence edge less the substrate's.", "conduction_offset_eV": "The film's conduction edge less the substrate's.", "work_of_separation_J_per_m2": "The energy to part the interface into two relaxed slabs, with the film still strained.", "shortest_distance_across_A": "The shortest distance between an atom of the substrate and one of the film.", "interface_dipole_eV": "How far joining raises the film's levels against the substrate's, from where a common vacuum level puts them."}, "search": ["the learned potential PET-MAD, with D3's dispersion, relaxed 32 placings, and has a work of separation of 1.29 J/m² for this one", "SrCuAs(0001) is made neutral by a partly filled outer plane, and ends, before relaxing and in 2 cells of its face, in Sr, Cu₂As₂ at 2.1 Å", "Li₂O ends, before relaxing and in one cell of its face, in Li, O at 0.7 Å, Li at 1.3 Å, Li at 2.6 Å"], "other_endings": [], "bonding": "shortest distance across 2.39 Å (O–Sr, the film's atom first); contacts within 1.17 times their covalent radii and 0.7 Å of both atoms' shortest: O–Sr 9.6 per nm² at 2.39–2.99 Å, Li–Cu 4.8 per nm² at 2.58–2.62 Å, Li–As 8.0 per nm² at 2.58–2.85 Å, Li–Sr 12.8 per nm² at 2.65–3.13 Å", "structure": {"cell_A": [[-8.484, 0.0, 0.0], [4.242, -7.347, 0.0], [0.0, 0.0, 57.6]], "symbols": "Sr Cu As Cu As Sr Sr Cu As Cu As Sr Sr Cu As Cu As Sr Sr Cu As Cu As Sr Sr Cu As Cu As Sr Sr Cu As Cu As Sr Sr Cu As Cu As Sr Sr Cu As Cu As Sr Sr Cu As Cu As Sr Sr Cu As Cu As Sr Sr Cu As Cu As Sr Sr Cu As Cu As Sr Li O Li Li O Li Li O Li Li O Li Li O Li Li O Li Li O Li Li O Li Li O Li Li O Li Li O Li Li O Li Li O Li Li O Li Li O Li Li O Li Li O Li Li O Li Li O Li Li O Li Li O Li Li O Li Li O Li Li O Li Li O Li Li O Li Li O Li Li O Li Li O Li Li O Li Li O Li Li O Li Li O Li Li O Li Li O Li Li O Li Li O Li Li O Li Li O Li Li O Li Li O Li Li O Li Li O Li Li O Li Li O Li Li O Li Li O Li Li O Li Li O Li", "substrate_atoms": 72, "positions_from_the_learned_potential_A": [[-6.3, -3.64, 7.2], [-2.18, -1.26, 8.89], [-0.03, -2.46, 8.87], [-4.19, -4.87, 9.03], [-2.11, -6.12, 9.01], [2.11, -3.68, 11.09], [-2.11, -3.67, 11.06], [-0.0, -2.45, 13.19], [-2.12, -1.22, 13.19], [-2.12, -6.12, 13.19], [-4.24, -4.9, 13.19], [2.12, -3.67, 15.31], [-2.12, -3.67, 15.31], [-2.12, -1.22, 17.44], [-0.0, -2.45, 17.44], [-4.24, -4.9, 17.44], [-2.12, -6.12, 17.44], [2.12, -3.67, 19.57], [-2.12, -3.67, 19.57], [-0.0, -2.45, 21.7], [-2.12, -1.22, 21.7], [-2.12, -6.12, 21.7], [-4.24, -4.9, 21.7], [2.12, -3.67, 23.83], [-2.12, -3.67, 23.83], [-2.12, -1.22, 25.96], [-0.0, -2.45, 25.96], [-4.24, -4.9, 25.96], [-2.12, -6.12, 25.96], [-6.36, -3.65, 28.01], [-2.13, -3.64, 28.09], [0.01, -2.39, 30.32], [-2.12, -1.25, 30.31], [-2.15, -6.19, 30.09], [-4.29, -4.91, 30.07], [-2.27, -4.16, 32.23], [-4.18, -7.31, 7.2], [-0.06, -4.93, 8.89], [2.1, -6.14, 8.87], [-6.31, -1.19, 9.03], [-4.24, -2.44, 9.01], [-0.01, -0.01, 11.09], [0.01, -7.34, 11.06], [2.12, -6.12, 13.19], [-0.0, -4.9, 13.19], [-4.24, -2.45, 13.19], [-6.36, -1.22, 13.19], [0.0, 0.0, 15.31], [-4.24, -0.0, 15.31], [-0.0, -4.9, 17.44], [2.12, -6.12, 17.44], [-6.36, -1.22, 17.44], [-4.24, -2.45, 17.44], [0.0, 0.0, 19.57], [-4.24, -0.0, 19.57], [2.12, -6.12, 21.7], [-0.0, -4.9, 21.7], [-4.24, -2.45, 21.7], [-6.36, -1.22, 21.7], [0.0, 0.0, 23.83], [-4.24, -0.0, 23.83], [-0.0, -4.9, 25.96], [2.12, -6.12, 25.96], [-6.36, -1.22, 25.96], [-4.24, -2.45, 25.96], [-0.02, -0.05, 28.12], [-4.22, -0.02, 28.11], [2.15, -6.16, 30.14], [0.01, -4.83, 30.05], [-4.23, -2.44, 30.24], [-6.34, -1.23, 30.29], [0.16, -6.89, 32.35], [-5.86, -3.88, 50.4], [-6.46, -2.13, 49.77], [3.23, -5.63, 49.11], [-6.47, -2.13, 47.8], [3.24, -5.63, 47.14], [-5.86, -3.88, 46.49], [3.23, -5.63, 45.18], [-5.86, -3.88, 44.52], [-6.47, -2.13, 43.86], [-5.86, -3.88, 42.53], [-6.47, -2.13, 41.87], [3.23, -5.63, 41.21], [-6.47, -2.13, 39.89], [3.23, -5.63, 39.22], [-5.86, -3.88, 38.56], [3.23, -5.64, 37.28], [-5.87, -3.89, 36.6], [-6.46, -2.15, 35.94], [-5.84, -3.91, 34.6], [1.49, -5.26, 33.87], [3.26, -5.68, 33.14], [-3.44, -5.98, 50.4], [-4.04, -4.23, 49.77], [-7.07, -0.38, 49.11], [-4.04, -4.23, 47.8], [-7.07, -0.38, 47.14], [-3.44, -5.98, 46.49], [-7.07, -0.38, 45.18], [-3.44, -5.98, 44.52], [-4.04, -4.23, 43.86], [-3.44, -5.98, 42.53], [-4.04, -4.23, 41.87], [-7.07, -0.38, 41.21], [-4.04, -4.23, 39.89], [-7.07, -0.38, 39.22], [-3.44, -5.98, 38.56], [-7.08, -0.39, 37.27], [-3.41, -5.96, 36.54], [-4.11, -4.22, 35.98], [-3.51, -6.15, 34.54], [-0.44, -0.07, 33.94], [-7.21, -0.56, 32.99], [-2.83, -2.83, 50.4], [-3.43, -1.08, 49.77], [-2.22, -4.58, 49.11], [-3.44, -1.09, 47.8], [-2.22, -4.58, 47.14], [-2.83, -2.83, 46.49], [-2.22, -4.58, 45.18], [-2.83, -2.83, 44.52], [-3.44, -1.08, 43.86], [-2.83, -2.83, 42.53], [-3.44, -1.08, 41.87], [-2.22, -4.58, 41.21], [-3.44, -1.08, 39.89], [-2.22, -4.58, 39.22], [-2.83, -2.83, 38.56], [-2.22, -4.58, 37.31], [-2.81, -2.87, 36.58], [-3.46, -1.04, 35.95], [-2.84, -2.66, 34.68], [-3.96, -4.2, 34.04], [-2.21, -4.6, 34.85], [-5.25, -0.74, 50.4], [-1.62, -6.33, 49.77], [-4.64, -2.48, 49.11], [-1.62, -6.33, 47.8], [-4.64, -2.48, 47.14], [-5.25, -0.73, 46.49], [-4.65, -2.48, 45.18], [-5.25, -0.73, 44.52], [-1.62, -6.33, 43.86], [-5.25, -0.73, 42.53], [-1.62, -6.33, 41.87], [-4.65, -2.48, 41.21], [-1.62, -6.33, 39.89], [-4.65, -2.48, 39.22], [-5.25, -0.73, 38.56], [-4.65, -2.48, 37.27], [-5.26, -0.74, 36.6], [-1.61, -6.4, 36.0], [-5.33, -0.69, 34.62], [-6.48, -2.15, 33.99], [-4.71, -2.47, 33.34], [-0.41, -4.93, 50.4], [-1.01, -3.18, 49.77], [0.2, -6.68, 49.11], [-1.01, -3.18, 47.8], [0.21, -6.68, 47.14], [-0.41, -4.93, 46.49], [0.2, -6.68, 45.18], [-0.41, -4.93, 44.52], [-1.01, -3.18, 43.86], [-0.41, -4.93, 42.53], [-1.01, -3.18, 41.87], [0.2, -6.68, 41.21], [-1.01, -3.18, 39.89], [0.2, -6.68, 39.22], [-0.41, -4.93, 38.56], [0.21, -6.68, 37.28], [-0.43, -4.94, 36.54], [-0.93, -3.14, 36.0], [0.79, -3.49, 33.36], [-1.67, -6.24, 33.97], [-0.23, -5.07, 34.57], [0.2, -1.79, 50.4], [-0.4, -0.03, 49.77], [0.81, -3.53, 49.11], [-0.41, -0.04, 47.8], [0.81, -3.53, 47.14], [0.2, -1.78, 46.49], [0.81, -3.53, 45.18], [0.2, -1.78, 44.52], [-0.41, -0.03, 43.86], [0.2, -1.78, 42.53], [-0.41, -0.03, 41.87], [0.81, -3.53, 41.21], [-0.41, -0.03, 39.89], [0.81, -3.53, 39.22], [0.2, -1.78, 38.56], [0.82, -3.53, 37.28], [0.21, -1.76, 36.61], [-0.43, -0.03, 35.95], [0.2, -1.74, 34.65], [-1.02, -3.2, 34.07], [-6.33, -3.7, 31.12], [2.02, -7.03, 50.4], [1.41, -5.28, 49.77], [-1.61, -1.43, 49.11], [1.41, -5.28, 47.8], [-1.61, -1.43, 47.14], [2.02, -7.03, 46.49], [-1.62, -1.43, 45.18], [2.02, -7.03, 44.52], [1.41, -5.28, 43.86], [2.02, -7.03, 42.53], [1.41, -5.28, 41.87], [-1.62, -1.43, 41.21], [1.41, -5.28, 39.89], [-1.62, -1.43, 39.22], [2.02, -7.03, 38.56], [-1.62, -1.42, 37.27], [2.01, -7.02, 36.59], [1.45, -5.28, 35.96], [2.0, -7.02, 34.59], [-3.46, -1.12, 33.99], [-1.56, -1.34, 33.15]], "relaxed_positions_A": [[-6.3, -3.64, 7.2], [-2.18, -1.26, 8.89], [-0.03, -2.46, 8.87], [-4.19, -4.87, 9.03], [-2.11, -6.12, 9.01], [2.11, -3.68, 11.09], [-2.11, -3.67, 11.06], [0.0, -2.45, 13.19], [-2.12, -1.22, 13.19], [-2.12, -6.12, 13.19], [-4.24, -4.9, 13.19], [2.12, -3.67, 15.31], [-2.12, -3.67, 15.31], [-2.12, -1.22, 17.44], [0.0, -2.45, 17.44], [-4.24, -4.9, 17.44], [-2.12, -6.12, 17.44], [2.12, -3.67, 19.57], [-2.12, -3.67, 19.57], [0.0, -2.45, 21.7], [-2.12, -1.22, 21.7], [-2.12, -6.12, 21.7], [-4.24, -4.9, 21.7], [2.12, -3.67, 23.83], [-2.12, -3.67, 23.83], [-2.12, -1.22, 25.96], [0.0, -2.45, 25.96], [-4.24, -4.9, 25.96], [-2.12, -6.12, 25.96], [-6.37, -3.65, 28.0], [-2.13, -3.65, 28.09], [0.01, -2.4, 30.35], [-2.11, -1.25, 30.35], [-2.17, -6.19, 30.15], [-4.3, -4.92, 30.09], [-2.26, -4.03, 32.15], [-4.18, -7.31, 7.2], [-0.06, -4.93, 8.89], [2.1, -6.14, 8.87], [-6.31, -1.19, 9.03], [-4.24, -2.44, 9.01], [-0.01, -0.01, 11.09], [0.01, -7.34, 11.06], [2.12, -6.12, 13.19], [0.0, -4.9, 13.19], [-4.24, -2.45, 13.19], [-6.36, -1.22, 13.19], [0.0, 0.0, 15.31], [-4.24, 0.0, 15.31], [0.0, -4.9, 17.44], [2.12, -6.12, 17.44], [-6.36, -1.22, 17.44], [-4.24, -2.45, 17.44], [0.0, 0.0, 19.57], [-4.24, 0.0, 19.57], [2.12, -6.12, 21.7], [0.0, -4.9, 21.7], [-4.24, -2.45, 21.7], [-6.36, -1.22, 21.7], [0.0, 0.0, 23.83], [-4.24, 0.0, 23.83], [0.0, -4.9, 25.96], [2.12, -6.12, 25.96], [-6.36, -1.22, 25.96], [-4.24, -2.45, 25.96], [-0.02, -0.04, 28.11], [-4.23, -0.01, 28.1], [2.14, -6.15, 30.19], [0.02, -4.84, 30.09], [-4.24, -2.43, 30.28], [-6.34, -1.23, 30.32], [0.13, -6.93, 32.33], [-5.84, -3.89, 50.49], [-6.45, -2.14, 49.85], [3.25, -5.64, 49.19], [-6.45, -2.14, 47.88], [3.25, -5.64, 47.22], [-5.84, -3.89, 46.57], [3.25, -5.64, 45.26], [-5.84, -3.89, 44.6], [-6.45, -2.14, 43.94], [-5.84, -3.89, 42.61], [-6.45, -2.14, 41.95], [3.25, -5.64, 41.29], [-6.45, -2.14, 39.97], [3.25, -5.64, 39.31], [-5.84, -3.89, 38.64], [3.25, -5.65, 37.33], [-5.85, -3.9, 36.68], [-6.45, -2.16, 35.98], [-5.81, -3.93, 34.62], [1.51, -5.27, 33.93], [3.28, -5.69, 33.08], [-3.42, -5.99, 50.49], [-4.02, -4.24, 49.85], [-7.05, -0.39, 49.19], [-4.03, -4.24, 47.88], [-7.05, -0.39, 47.22], [-3.42, -5.99, 46.57], [-7.05, -0.39, 45.26], [-3.42, -5.99, 44.6], [-4.02, -4.24, 43.94], [-3.42, -5.99, 42.61], [-4.02, -4.24, 41.95], [-7.05, -0.39, 41.29], [-4.02, -4.24, 39.97], [-7.05, -0.39, 39.31], [-3.42, -5.99, 38.64], [-7.07, -0.4, 37.32], [-3.41, -5.97, 36.63], [-4.08, -4.24, 36.01], [-3.49, -6.15, 34.52], [-0.43, -0.08, 33.98], [-7.22, -0.61, 32.96], [-2.81, -2.84, 50.49], [-3.42, -1.09, 49.85], [-2.2, -4.59, 49.19], [-3.42, -1.09, 47.88], [-2.2, -4.59, 47.22], [-2.81, -2.84, 46.57], [-2.21, -4.59, 45.26], [-2.81, -2.84, 44.6], [-3.42, -1.09, 43.94], [-2.81, -2.84, 42.61], [-3.42, -1.09, 41.95], [-2.21, -4.59, 41.29], [-3.42, -1.09, 39.97], [-2.21, -4.59, 39.31], [-2.81, -2.84, 38.64], [-2.21, -4.59, 37.34], [-2.8, -2.86, 36.65], [-3.46, -1.04, 36.0], [-2.81, -2.65, 34.71], [-3.94, -4.2, 34.07], [-2.19, -4.61, 34.73], [-5.24, -0.74, 50.49], [-1.6, -6.34, 49.85], [-4.63, -2.49, 49.19], [-1.6, -6.34, 47.88], [-4.63, -2.49, 47.22], [-5.24, -0.74, 46.57], [-4.63, -2.49, 45.26], [-5.24, -0.74, 44.6], [-1.6, -6.34, 43.94], [-5.24, -0.74, 42.61], [-1.6, -6.34, 41.95], [-4.63, -2.49, 41.29], [-1.6, -6.34, 39.97], [-4.63, -2.49, 39.31], [-5.24, -0.74, 38.64], [-4.63, -2.48, 37.32], [-5.24, -0.74, 36.68], [-1.6, -6.39, 36.03], [-5.32, -0.7, 34.64], [-6.47, -2.16, 34.04], [-4.7, -2.48, 33.35], [-0.39, -4.94, 50.49], [-0.99, -3.19, 49.85], [0.22, -6.69, 49.19], [-1.0, -3.19, 47.88], [0.22, -6.69, 47.22], [-0.39, -4.94, 46.57], [0.22, -6.69, 45.26], [-0.39, -4.94, 44.6], [-0.99, -3.19, 43.94], [-0.39, -4.94, 42.61], [-0.99, -3.19, 41.95], [0.22, -6.69, 41.29], [-0.99, -3.19, 39.97], [0.22, -6.69, 39.31], [-0.39, -4.94, 38.64], [0.22, -6.68, 37.33], [-0.4, -4.95, 36.63], [-0.92, -3.16, 36.03], [0.8, -3.5, 33.36], [-1.63, -6.26, 34.04], [-0.2, -5.1, 34.59], [0.22, -1.79, 50.49], [-0.39, -0.04, 49.85], [0.83, -3.54, 49.19], [-0.39, -0.04, 47.88], [0.83, -3.54, 47.22], [0.22, -1.79, 46.57], [0.82, -3.54, 45.26], [0.22, -1.79, 44.6], [-0.39, -0.04, 43.94], [0.22, -1.79, 42.61], [-0.39, -0.04, 41.95], [0.82, -3.54, 41.29], [-0.39, -0.04, 39.97], [0.82, -3.54, 39.31], [0.22, -1.79, 38.64], [0.84, -3.54, 37.33], [0.22, -1.78, 36.68], [-0.42, -0.03, 35.97], [0.21, -1.76, 34.67], [-1.01, -3.22, 34.1], [-6.34, -3.69, 31.1], [2.04, -7.04, 50.49], [1.43, -5.29, 49.85], [-1.6, -1.44, 49.19], [1.43, -5.29, 47.88], [-1.6, -1.44, 47.22], [2.04, -7.04, 46.57], [-1.6, -1.44, 45.26], [2.04, -7.04, 44.6], [1.43, -5.29, 43.94], [2.04, -7.04, 42.61], [1.43, -5.29, 41.95], [-1.6, -1.44, 41.29], [1.43, -5.29, 39.97], [-1.6, -1.44, 39.31], [2.04, -7.04, 38.64], [-1.61, -1.43, 37.32], [2.03, -7.03, 36.67], [1.48, -5.28, 35.99], [2.01, -7.02, 34.6], [-3.46, -1.11, 34.04], [-1.53, -1.31, 33.12]], "largest_force_eV_per_A": 0.052}, "notes_on_the_results": {"warnings": ["Alone, the slab of SrCuAs has states deep in its gap, as a face that isn't fully reconstructed does. Its bare levels, the dipole and the work may therefore be far from a real surface's, and so may the line-up where the crystals hardly bond.", "The joined cell has next to no gap in r²SCAN, so the offsets depend on how the states there are filled.", "The joined cell has rearranged, moving an atom of Li in Li₂O by 2.6 Å, and another search could end elsewhere.", "The crystals have begun to react or mix, and the values include that. These atoms have lost at least half of their shortest bonds to their own crystal, and are bonded to the other: 1 Li of Li₂O (from O to Cu)."]}, "run_times": ["structure search with the learned potential PET-MAD and D3 (219 atoms): 740 s on 16 vCPUs (AMD EPYC).", "r²SCAN+rVV10 potentials and edges of a bulk crystal in our DFT code, 2 runs (3 to 6 atoms): 4 to 8 s each on 16 vCPUs (AMD EPYC).", "HSE06 band edges of a bulk crystal in our DFT code, 2 runs (3 to 6 atoms): 4 to 10 s each on 16 vCPUs (AMD EPYC).", "r²SCAN+rVV10 relaxation of a slab in our DFT code, 3 runs (72 to 219 atoms): 810 to 4,448 s each on 16 vCPUs (Intel Xeon).", "r²SCAN+rVV10 single point of a slab in our DFT code, 2 runs (72 to 219 atoms): 1,271 to 10,972 s each on 16 vCPUs (Intel Xeon).", "r²SCAN+rVV10 relaxation of a slab in our DFT code (147 atoms): 98 s on 16 vCPUs (Intel Xeon).", "r²SCAN+rVV10 single point of a slab in our DFT code (147 atoms): 92 s on 16 vCPUs (Intel Xeon)."]}